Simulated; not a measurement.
{"series": "Ordered monolayers: R = undecyl; bare wurtzite ZnO(10-10); 2.98 molecules per nm²", "what_changes": "the head", "about": "These values are gathered from the members' own records, and the series may have further members that aren't given here. A pair of members is compared in the methods that have both. The methods disagree on it if two put it in opposite orders, each by more than any stated margin, and it's otherwise too close to tell if one is within that margin. Signs are counted likewise. A percentage is null where the mean size is within the margin. Agreement between methods doesn't show that they're right.", "quantities": [{"quantity": "the energy of the equation, per molecule, in eV", "methods_and_checks": ["Plane-wave PAW DFT in VASP 6.6.1, at 0 K with no vibrations. rev-vdW-DF2 relaxed the structures, and r²SCAN+rVV10, optB88-vdW and BEEF-vdW are single points on those. These calculations missed our marks against measured monolayers, as their changes of work function are off by 69 to 87%, mostly too negative, and their energies are unchecked. A second, harder search of 55 random layers found a packing over 0.1 eV lower for 3 of them, by up to 0.3 eV (16%). It moved their changes of work function, which depend strongly on the packing, by about 0.14 eV (12%) on average, and by up to 1.6 eV."], "members": [{"member": "R–COOH → RCOO* + H*", "rev-vdW-DF2": -3.12, "r²SCAN+rVV10": -3.34, "optB88-vdW": -3.61, "BEEF-vdW": -2.84}, {"member": "R–PO(OH)₂ → RPO₃H* + H*", "rev-vdW-DF2": -3.96, "r²SCAN+rVV10": -4.24, "optB88-vdW": -4.45, "BEEF-vdW": -3.52}, {"member": "R–SH → RS* + H*", "rev-vdW-DF2": -2.73, "r²SCAN+rVV10": -2.92, "optB88-vdW": -3.16, "BEEF-vdW": -2.37}], "agreement": {"margin": 0.1, "all methods": {"on_each_member's_sign": {"agree": 3, "disagree": 0}, "on_each_pair's_order": {"agree": 3, "disagree": 0}}, "r²SCAN+rVV10 against rev-vdW-DF2": {"on_each_member's_sign": {"agree": 3, "disagree": 0}, "on_each_pair's_order": {"agree": 3, "disagree": 0}, "mean_difference": -0.23, "mean_absolute_difference_as_percent_of_the_mean_size": 7.0, "mean_absolute_difference_in_changes_between_members_as_percent_of_their_mean_size": 7.3}, "optB88-vdW against rev-vdW-DF2": {"on_each_member's_sign": {"agree": 3, "disagree": 0}, "on_each_pair's_order": {"agree": 3, "disagree": 0}, "mean_difference": -0.47, "mean_absolute_difference_as_percent_of_the_mean_size": 14.4, "mean_absolute_difference_in_changes_between_members_as_percent_of_their_mean_size": 4.9}, "BEEF-vdW against rev-vdW-DF2": {"on_each_member's_sign": {"agree": 3, "disagree": 0}, "on_each_pair's_order": {"agree": 3, "disagree": 0}, "mean_difference": 0.36, "mean_absolute_difference_as_percent_of_the_mean_size": 11.0, "mean_absolute_difference_in_changes_between_members_as_percent_of_their_mean_size": 13.0}}}, {"quantity": "the change of work function, in eV", "methods_and_checks": ["Plane-wave PAW DFT in VASP 6.6.1, at 0 K with no vibrations. rev-vdW-DF2 relaxed the structures, and r²SCAN+rVV10, optB88-vdW and BEEF-vdW are single points on those. These calculations missed our marks against measured monolayers, as their changes of work function are off by 69 to 87%, mostly too negative, and their energies are unchecked. A second, harder search of 55 random layers found a packing over 0.1 eV lower for 3 of them, by up to 0.3 eV (16%). It moved their changes of work function, which depend strongly on the packing, by about 0.14 eV (12%) on average, and by up to 1.6 eV."], "members": [{"member": "R–COOH → RCOO* + H*", "rev-vdW-DF2": -0.7, "r²SCAN+rVV10": -0.65, "optB88-vdW": -0.7, "BEEF-vdW": -0.61}, {"member": "R–PO(OH)₂ → RPO₃H* + H*", "rev-vdW-DF2": -0.59, "r²SCAN+rVV10": -0.5, "optB88-vdW": -0.59, "BEEF-vdW": -0.48}, {"member": "R–SH → RS* + H*", "rev-vdW-DF2": -1.15, "r²SCAN+rVV10": -1.11, "optB88-vdW": -1.15, "BEEF-vdW": -1.07}], "agreement": {"margin": 0.3, "all methods": {"on_each_member's_sign": {"agree": 3, "disagree": 0}, "on_each_pair's_order": {"agree": 2, "disagree": 0, "too_close_to_tell": 1}}, "r²SCAN+rVV10 against rev-vdW-DF2": {"on_each_member's_sign": {"agree": 3, "disagree": 0}, "on_each_pair's_order": {"agree": 2, "disagree": 0, "too_close_to_tell": 1}, "mean_difference": 0.06, "mean_absolute_difference_as_percent_of_the_mean_size": 7.4, "mean_absolute_difference_in_changes_between_members_as_percent_of_their_mean_size": 8.9}, "optB88-vdW against rev-vdW-DF2": {"on_each_member's_sign": {"agree": 3, "disagree": 0}, "on_each_pair's_order": {"agree": 2, "disagree": 0, "too_close_to_tell": 1}, "mean_difference": 0.0, "mean_absolute_difference_as_percent_of_the_mean_size": 0.0, "mean_absolute_difference_in_changes_between_members_as_percent_of_their_mean_size": 0.0}, "BEEF-vdW against rev-vdW-DF2": {"on_each_member's_sign": {"agree": 3, "disagree": 0}, "on_each_pair's_order": {"agree": 2, "disagree": 0, "too_close_to_tell": 1}, "mean_difference": 0.0933, "mean_absolute_difference_as_percent_of_the_mean_size": 11.5, "mean_absolute_difference_in_changes_between_members_as_percent_of_their_mean_size": 5.4}}}]}